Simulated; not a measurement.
{"solid": "Nb5P3", "about": "A crystal that was tested as a rival to conductors in their atomic layer deposition. It may be unstable, or no solid at these temperatures. It was relaxed from a database's structure, with no shaking. No other forms were searched, so this needn't be the lowest or the usual one.", "method": "Plane-wave PAW DFT, with no Hubbard U or spin–orbit coupling. rev-vdW-DF2 made the structures, and the other functionals are single points on those. Each energy had a search for lower electronic states, and is extrapolated to no smearing. optB88-vdW is close kin to rev-vdW-DF2, so their agreement shows little, and RPBE has no dispersion, which leaves layered and molecular crystals strained or unbound. Every functional's thermal terms come from rev-vdW-DF2's harmonic phonons (by phonopy), at a fixed volume, with no electronic, magnetic or configurational entropy. Melting, sublimation and other changes of phase are ignored.", "lab_check": "This sort of solid hasn't been checked against measurements here.", "formation_in_eV_an_atom": {"from": "solid Nb and black phosphorus", "static_energy": {"rev-vdW-DF2": -0.913, "r²SCAN+rVV10": -1.005, "optB88-vdW": -0.866, "RPBE": -0.899}, "agreement_on_that": "The methods agree on the sign, and range over 0.14 eV an atom, or 15% of their mean.", "enthalpy_at_298_K": {"rev-vdW-DF2": -0.911, "r²SCAN+rVV10": -1.003, "optB88-vdW": -0.863, "RPBE": -0.897}, "free_energy_at_200_°C": {"rev-vdW-DF2": -0.881, "r²SCAN+rVV10": -0.974, "optB88-vdW": -0.834, "RPBE": -0.868}, "free_energy_at_300_°C": {"rev-vdW-DF2": -0.875, "r²SCAN+rVV10": -0.967, "optB88-vdW": -0.827, "RPBE": -0.861}, "free_energy_at_400_°C": {"rev-vdW-DF2": -0.869, "r²SCAN+rVV10": -0.961, "optB88-vdW": -0.821, "RPBE": -0.855}}, "in_rev-vdW-DF2": {"space_group": "Pnma (62)", "volume_in_Å³_an_atom": 15.73, "shortest_distances_in_Å": {"Nb–Nb": 2.817, "Nb–P": 2.443, "P–P": 3.337}, "structure": {"cell": {"a_Å": 25.463, "b_Å": 3.434, "c_Å": 11.516, "alpha": 90.0, "beta": 90.0, "gamma": 90.0}, "fractional_positions": "Nb 0.6012 0.2500 0.9322; Nb 0.2599 0.2500 0.3447; Nb 0.8988 0.7500 0.4322; Nb 0.6244 0.2500 0.2113; Nb 0.3988 0.7500 0.0678; Nb 0.1012 0.2500 0.5678; Nb 0.0006 0.7500 0.6084; Nb 0.7745 0.7500 0.3794; Nb 0.7599 0.2500 0.1553; Nb 0.4994 0.2500 0.1084; Nb 0.1518 0.7500 0.0565; Nb 0.1769 0.7500 0.4592; Nb 0.0456 0.7500 0.1941; Nb 0.8482 0.2500 0.9435; Nb 0.4645 0.2500 0.4153; Nb 0.9544 0.2500 0.8059; Nb 0.3625 0.7500 0.3438; Nb 0.5006 0.7500 0.8916; Nb 0.6375 0.2500 0.6562; Nb 0.6769 0.7500 0.0408; Nb 0.6518 0.7500 0.4435; Nb 0.9645 0.2500 0.0847; Nb 0.5355 0.7500 0.5847; Nb 0.9994 0.2500 0.3916; Nb 0.8625 0.7500 0.1562; Nb 0.2255 0.2500 0.6206; Nb 0.3756 0.7500 0.7887; Nb 0.8231 0.2500 0.5408; Nb 0.2401 0.7500 0.8447; Nb 0.7401 0.7500 0.6553; Nb 0.1375 0.2500 0.8438; Nb 0.1244 0.2500 0.2887; Nb 0.8756 0.7500 0.7113; Nb 0.5456 0.7500 0.3059; Nb 0.7255 0.2500 0.8794; Nb 0.3231 0.2500 0.9592; Nb 0.4544 0.2500 0.6941; Nb 0.2745 0.7500 0.1206; Nb 0.3482 0.2500 0.5565; Nb 0.0355 0.7500 0.9153; P 0.9510 0.7500 0.2508; P 0.2799 0.7500 0.5008; P 0.0728 0.7500 0.4187; P 0.3029 0.2500 0.7460; P 0.0770 0.2500 0.0515; P 0.2201 0.2500 0.0008; P 0.6971 0.7500 0.2540; P 0.1971 0.7500 0.2460; P 0.5490 0.2500 0.7508; P 0.9230 0.7500 0.9485; P 0.8029 0.2500 0.7540; P 0.1579 0.7500 0.6880; P 0.9272 0.2500 0.5813; P 0.4510 0.7500 0.2492; P 0.4272 0.2500 0.9187; P 0.5770 0.2500 0.4485; P 0.6579 0.7500 0.8120; P 0.3421 0.2500 0.1880; P 0.5728 0.7500 0.0813; P 0.7201 0.2500 0.4992; P 0.7799 0.7500 0.9992; P 0.8421 0.2500 0.3120; P 0.4230 0.7500 0.5515; P 0.0490 0.2500 0.7492"}, "phonons": {"atoms_in_the_supercell": 192, "highest_in_cm⁻¹_with_no_LO–TO_splitting": 446, "zero_point_energy_in_eV_an_atom": 0.044, "entropy_at_298_K_in_J/K_a_mole_of_formula_units": 204.9}}, "run_times": ["rev-vdW-DF2 relaxation of a crystal (64 atoms): 115 s on 16 vCPUs (AMD EPYC).", "rev-vdW-DF2 single point, with a search for lower electronic states (64 atoms): 283 s on 16 vCPUs (AMD EPYC).", "r²SCAN+rVV10 single point, with a search for lower electronic states (64 atoms): 619 s on 16 vCPUs (AMD EPYC).", "optB88-vdW single point, with a search for lower electronic states (64 atoms): 187 s on 16 vCPUs (AMD EPYC).", "RPBE single point, with a search for lower electronic states (64 atoms): 129 s on 16 vCPUs (AMD EPYC).", "rev-vdW-DF2 forces for phonopy's finite displacements, in the DFT code (192 atoms): 2,646 s on 16 vCPUs (AMD EPYC)."]}